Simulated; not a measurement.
{"formula": "Ba5Pt2O9(O2)", "space_group": "C2/c", "property": "orbital make-up of the electronic states", "method": {"name": "r²SCAN, with Löwdin's projections of the states", "program": "our DFT code", "known_error": "In our tests on 61 crystals, our DFT code and VASP agreed within 0.05 eV on a centre and 1 point on a share nine times in ten, but another choice of orbitals often changes a share by 10 to 60% of itself, and typically moves a centre by 0.1 eV, or by 0.3 for an early metal's d and 0.7 for a metal's p."}, "notes": ["Our DFT code projects the states on free atoms' orbitals, made orthogonal by Löwdin's method, and our own script averages over energy, so counts and shares are approximate.", "A shell's centre is the mean energy of the middle 80% of its filled states, over all its element's atoms, and its marks are the means around their 10% and 90% points. Its count includes its share of the bonds, so a formally empty shell has one too.", "What a shell has below the lowest energy that is counted, as in the 2s bands of N, O and F, is left out, so its count can be short.", "Energies are from the valence-band top, and states are counted down to −12 eV, or −17 for Ba 5p. A shell may have gaps between its marks, so its centre is a mean and needn't be a level. Weight in a distant band can pull a mark far out, and the centre too.", "The shares of the highest filled and the lowest empty state are means over any states that are degenerate with them. Those within 0.3 eV can differ, since a flatter band nearby can outweigh that state.", "The rest of the states lies in shells that aren't named, such as most elements' outer s, or in no orbital, as between the atoms. Most metals' empty p shells aren't projected on, so their neighbours' counts and shares take in part of that weight.", "The empty d shell of Ba is projected on for the shares, and not for the counts.", "The d shell of Ba is wide enough to take in part of the neighbours' states, so its weight in the filled states can be too high.", "These states are calculated without spin–orbit coupling, which would split Ba 5p and Pt 5d.", "The remaining notes are on the crystal's structure and ground state.", "r²SCAN can choose the wrong magnetic order, or give one to a crystal that really has none."], "caution": "The crystal's structure or ground state is in some doubt; see the notes after the results.", "structure": {"cell": {"a": 5.983, "b": 10.27, "c": 18.294, "beta": 90.39}, "sites": [["Ba", "4e", 0, 0.1676, 0.25], ["Ba", "8f", 0.0026, 0.5019, 0.1367], ["Ba", "8f", 0.0022, 0.1668, 0.4845], ["Pt", "8f", 0.0051, 0.1652, 0.6743], ["O", "4e", 0, 0.6867, 0.25], ["O", "8f", 0.0033, 0.0059, 0.6193], ["O", "8f", 0.1068, 0.4645, 0.4994], ["O", "8f", 0.223, 0.0942, 0.7527], ["O", "8f", 0.2241, 0.2431, 0.891], ["O", "8f", 0.2401, 0.2472, 0.6198]], "relaxed_in": "r²SCAN", "starting_structure": "a guess, made by putting other elements into another crystal's structure, and relaxing or resizing it with learned potentials"}, "values": {"filled_shells": {"Ba 5p": {"electrons_per_atom": 5.9, "centre_eV": -11.42, "lower_mark_eV": -12.0, "upper_mark_eV": -10.1}, "Pt 5d": {"electrons_per_atom": 7.4, "centre_eV": -4.5, "lower_mark_eV": -6.5, "upper_mark_eV": -0.4}, "O 2p": {"electrons_per_atom": 5.0, "centre_eV": -2.78, "lower_mark_eV": -5.9, "upper_mark_eV": -0.5}}, "shares_within_0.3_eV_of_the_valence_band_top_percent": {"O 2p": 67, "Pt 5d": 26, "Ba 5d": 4, "the rest": 3}, "shares_within_0.3_eV_of_the_conduction_band_bottom_percent": {"O 2p": 59, "Pt 5d": 34, "Ba 5d": 4, "the rest": 3}, "shares_of_the_highest_filled_state_percent": {"O 2p": 65, "Pt 5d": 29, "Ba 5d": 3, "the rest": 3}, "shares_of_the_lowest_empty_state_percent": {"O 2p": 51, "Pt 5d": 40, "Ba 5d": 6, "the rest": 3}}, "ground_state": {"method": "r²SCAN", "program": "our DFT code", "energy_above_hull_meV_per_atom": 3, "magnetic_order": "antiferromagnetic", "kind_of_order_is_decided_in_this_method": false}, "notes_on_the_results": {"notes": ["The highest energy at which Ba 5p holds most of the states is −10.83 eV, and the next band begins 3.90 eV above that.", "The remaining notes are on the crystal's structure and ground state.", "The magnetic order is undecided, since the lowest states are too close to rank with confidence.", "The ground state's band edges weren't searched for again with spin–orbit coupling, so its gap with that may be too wide.", "In r²SCAN, a gap as narrow as this crystal's is often half the real one, or less.", "The moments vanish in a run with spin–orbit coupling, so the magnetic order that is given may exist only without it."]}, "run_times": {"this_property": ["Our DFT code, r²SCAN single point with density of states, 2 runs (72 atoms, 72 k-points, 180-point k-mesh for the density of states, spin-polarised): 24 min each on 16 vCPUs (AMD EPYC).", "Of these, the runs added for the analysis of the shells (methods run: r²SCAN) used 6.5 vCPU-hours.", "Of these, the runs added for the analysis of the band edges (methods run: r²SCAN) used 6.3 vCPU-hours.", "A calculation may also rest on runs that weren't added for it."]}}